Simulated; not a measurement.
{"series": "Local modes of Y_Al–O_i in α-Al₂O₃, by charge", "what_changes": "the charge", "about": "These values are gathered from the members' own records, and the series may have further members that aren't given here. A pair of members is compared in the methods that have both. The methods disagree on it if two put it in opposite orders, each by more than any stated margin, and it's otherwise too close to tell if one is within that margin. Signs are counted likewise. A percentage is null where the mean size is within the margin. Agreement between methods doesn't show that they're right.", "quantities": [{"quantity": "the harmonic wavenumber of the highest local vibrational mode of the defect's light atoms and their neighbours, in cm⁻¹", "methods_and_checks": ["Plane-wave PAW DFT in VASP, by finite displacements, in cells of 64 to 224 sites. Each method relaxes the defect itself, on one fixed lattice. A mode counts as local only outside the host's phonon bands, so a defect with none may still vibrate faster than one whose mode lies in a gap between them. Another method's value is for the mode that is highest in r²SCAN, though it may not be that method's own highest. It's r²SCAN's value times their ratio, which may be from a smaller cell or fewer k-points. A small v is a vacancy. For modes of heavier atoms, r²SCAN passed a check against 45 measured lines in semiconductors, with none in an oxide. It found no mode for one. Its harmonic values of the rest were 2.0% off on average and 9% at worst, and its changes between defects in one host were 8% off, with the right sign in 269 of the 270 that were over 3%. HSE06 was about 2% off, and PBEsol and RPBE 3 to 4% too low."], "members": [{"member": "0", "note": "In r²SCAN it lies 26% above the host's phonon bands. The light atom with the largest share is O (54%), which is nearest to O at 1.42 Å and Al at 1.72 Å.", "r²SCAN": 1109.0, "HSE06": 1193.0, "PBEsol": 1074.0, "RPBE": 1064.0}, {"member": "+1", "note": "In r²SCAN it lies 29% above the host's phonon bands. The light atom with the largest share is O (48%), which is nearest to O at 1.35 Å and Al at 1.77 Å.", "r²SCAN": 1131.0, "HSE06": 1274.0, "PBEsol": 1096.0, "RPBE": 1084.0}], "agreement": {"margin": 10.0, "all methods": {"on_each_member's_sign": {"agree": 2, "disagree": 0}, "on_each_pair's_order": {"agree": 1, "disagree": 0}}, "HSE06 against r²SCAN": {"on_each_member's_sign": {"agree": 2, "disagree": 0}, "on_each_pair's_order": {"agree": 1, "disagree": 0}, "mean_difference": 114.0, "mean_absolute_difference_as_percent_of_the_mean_size": 10.1, "mean_absolute_difference_in_changes_between_members_as_percent_of_their_mean_size": 268.2}, "PBEsol against r²SCAN": {"on_each_member's_sign": {"agree": 2, "disagree": 0}, "on_each_pair's_order": {"agree": 1, "disagree": 0}, "mean_difference": -35.0, "mean_absolute_difference_as_percent_of_the_mean_size": 3.1, "mean_absolute_difference_in_changes_between_members_as_percent_of_their_mean_size": 0.0}, "RPBE against r²SCAN": {"on_each_member's_sign": {"agree": 2, "disagree": 0}, "on_each_pair's_order": {"agree": 1, "disagree": 0}, "mean_difference": -46.0, "mean_absolute_difference_as_percent_of_the_mean_size": 4.1, "mean_absolute_difference_in_changes_between_members_as_percent_of_their_mean_size": 9.1}}}]}